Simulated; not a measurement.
{"reaction": "SiCl(CH3)3 + Si2H6 → SiHCl(CH3)2 + CH3SiH2SiH3", "what": "Exchange of ligands in the gas: CH3 on Si changes places with H on the Si of Si2H6.", "about": "One reaction of two uncharged molecules in the gas. The first is a precursor for atomic layer or chemical vapour deposition, a fragment of one or the product of its earlier exchanges, and the other a co-reactant, etchant, by-product or radical that it may meet. Such reactions run where doses overlap, and are only analogues of those on a surface. The reaction was listed by rule, so the same pair may react faster in another way, and its molecules may never have been made. Each is taken as a monomer, though some, such as BH3 and many of Al's, dimerise. Formulas show which atoms are joined, and no multiple bonds.", "method": {"program": "PySCF 2.15.1, in Gaussian basis sets with density fitting. Elements beyond Kr have scalar-relativistic core potentials, and lighter ones no relativity.", "search": "The learned potential OrbMol-v2 searched each molecule's shapes, conformers and spins. It sought the path from random guesses with the bonds half made, and by drawing the free molecules together, and followed each saddle down on both sides. Isomers of one complex are taken to interconvert freely.", "structures": "The lowest few forms of each molecule and the lowest path's saddles were relaxed in ωB97X-D3(BJ), in def2-TZVP with def2-SVP on C and H. So were that path's intermediates, and the reactants' complex and the deepest one where the potential binds them by over 34 kJ/mol, in one whole spin. That functional also gave the harmonic vibrations (by finite differences), the dipoles, the Mayer bond orders and the Hirshfeld charges, whose free atoms are spherical, spin-restricted Hartree–Fock ones.", "energies": "Single points on those structures in def2-TZVPD, with no counterpoise correction. ωB97M-V is the main method, and each molecule has the spin that is lowest in it. Open shells are unrestricted, and so is a singlet saddle, pair's complex or molecule with a partly filled d shell, where ωB97X-D3(BJ) finds that lower. Those states were tested for stability only in that functional, from which the others start. The d⁰ molecules of Cr, Ru and Os were tested too, unless a doubt says otherwise, but are taken as open shells only where all four functionals prefer that by 8 kJ/mol or more, since exact exchange favours it. Other singlet molecules are restricted and untested. r²SCAN has no exact exchange, and usually puts barriers too low. Spin–orbit coupling is left out, but for the levels of free O, OH and halogen atoms, which are from separate first-order PBE0 runs in our DFT code.", "CCSD(T)": "On restricted Hartree–Fock orbitals with a frozen core, in def2-TZVPP, plus MP2's change on going to def2-QZVPP. It isn't extrapolated to a complete basis. Transition metals' outer s and p shells, and the d shells of Ga to Br and In to I, are correlated in these valence bases with no counterpoise correction, which overbinds their saddles and complexes (by up to 26 kJ/mol, or 39%, in a few tests in MP2).", "thermal_terms": "Ideal gases at 1 bar, of rigid rotors with unscaled harmonic vibrations, each in one conformer. The entropy of modes under about 100 cm⁻¹ is damped by Grimme's formula. All the methods share these terms.", "rates": "Transition-state theory from the free reactants over each saddle, with Eckart's tunnelling. That is in series with their meeting, as hard spheres 5 Å across, and with the products' parting, by detailed balance with such a meeting (or for a single product, with its falling apart at kT/h). They're forward rates, in the limit of high pressure, with any complex in a steady state. An error of 10 kJ/mol changes one eightfold at 300 °C. The shared entropies' error can be tenfold too, and isn't in the spread."}, "known_errors": ["Against measurements on small molecules, ωB97M-V missed three of our five marks. Its reaction enthalpies are off by 7 kJ/mol on average (8%) in 27 cases with no transition metal, which passed, and by 20 (24%) in 14 with one, which missed. Its 16 rates of abstraction are off threefold on average, which passed. Its 12 other rates are off twentyfold, and their changes between like cases by 106%, which missed. The worst are its only two of transition metals: Ti(NMe2)4 with NH3 is ten million times too slow, for no known reason, and Fe(CO)4 with H2, which changes spin, 20,000 times too fast. Its 20 activation energies are off by 7 kJ/mol (42%), which missed. In that order CCSD(T), which lacks that Ti case, is off by 6%, 16%, elevenfold, eightfold and 21%. Four more cases have no calculated rate. Nearly all the rates are of silanes and germanes, and none is of Mo, W, Ru, Rh or Ir, nor of an exchange between centres, a silylation, an addition to an oxo or a transfer of O.", "In 47 random cases with a rate, most of them small, a separate search from other random starts gave one over ten times higher in 1 (2%), by 300,000 times, and over ten times lower in 2.", "DFT refines only the potential's lowest saddle for a stage, unless that fails. "], "molecules": {"SiCl(CH3)3": {"spin": "singlet", "reacting_bonds": ["Si–C 1.86 Å, order 1.15"], "charges_e": ["Si +0.39"], "dipole_D": 2.32, "symmetry_number": 3}, "Si2H6": {"spin": "singlet", "reacting_bonds": ["Si–H 1.49 Å, order 0.95"], "charges_e": ["Si +0.20"], "dipole_D": 0.0, "symmetry_number": 6}, "SiHCl(CH3)2": {"spin": "singlet", "reacting_bonds": ["Si–H 1.48 Å, order 0.95"], "charges_e": ["Si +0.37"], "dipole_D": 2.2, "symmetry_number": 1}, "CH3SiH2SiH3": {"spin": "singlet", "reacting_bonds": ["Si–C 1.88 Å, order 1.11"], "charges_e": ["Si +0.23"], "dipole_D": 0.92, "symmetry_number": 1}}, "reaction_enthalpy_at_298_K_kJ_mol": {"ωB97M-V": 14.0, "PW6B95-D3(BJ)": 12.0, "PBE0-D3(BJ)": 12.6, "r²SCAN-D4": 13.5, "CCSD(T)": 13.4, "range": "2.0 kJ/mol, 15% of their mean size", "signs": "agree"}, "of_which_zero_point_kJ_mol": 2.4, "reaction_entropy_at_298_K_J_mol_K": 25.5, "ωB97M-V_reaction_free_energy_at_1_bar_kJ_mol": {"100 °C": 4.6, "200 °C": 2.3, "300 °C": 0.1, "400 °C": -2.0}, "paths": [{"whole_spin": "singlet", "tries": 128, "path": "The lowest found. A lower one may exist.", "stages": [{"saddle_between": "the reactants' complex and the products' complex, by descents on the potential, whose saddle is like this one", "imaginary_mode_cm-1": "327i", "enthalpy_over_the_free_reactants_at_298_K_kJ_mol": {"ωB97M-V": 277.4, "PW6B95-D3(BJ)": 263.7, "PBE0-D3(BJ)": 259.3, "r²SCAN-D4": 267.7, "CCSD(T)": 286.8, "range": "27.5 kJ/mol, 10% of their mean size", "signs": "agree"}, "of_which_zero_point_kJ_mol": 9.3, "entropy_at_298_K_J_mol_K": -169.4, "parting": ["Si–C 2.12 Å, order 0.59", "Si–H 1.73 Å, order 0.35"], "forming": ["Si–H 1.65 Å, order 0.49", "Si–C 2.08 Å, order 0.63"], "other_bonds_between_the_two": ["Si–Si 2.62 Å, order 0.31"], "charge_on_the_first_reactants_atoms_e": 0.05, "structure_Å": "C 0.00 0.00 0.00; H 1.01 -0.38 -0.17; H -0.06 1.01 -0.43; H -0.13 0.24 1.07; Si -1.32 -0.28 -1.64; C -1.65 -1.82 -2.65; H -0.80 -2.51 -2.61; H -2.56 -2.34 -2.32; H -1.76 -1.50 -3.70; C -2.42 1.22 -1.78; H -3.44 0.88 -2.05; H -2.06 1.93 -2.54; H -2.51 1.74 -0.81; Cl 0.37 0.35 -2.88; Si -1.21 -1.56 0.65; H -1.48 -2.79 -0.13; H -0.03 -2.00 1.47; H -2.33 -0.82 -0.45; Si -2.84 -0.85 2.15; H -2.63 -1.32 3.55; H -4.18 -1.30 1.68; H -2.83 0.64 2.15"}]}], "rates": {"°C": [100, 200, 300, 400], "log10_rate_constant_cm3_per_molecule_and_s": {"ωB97M-V": [-54.2, -45.9, -40.5, -36.7], "PW6B95-D3(BJ)": [-52.3, -44.4, -39.2, -35.6], "PBE0-D3(BJ)": [-51.6, -43.9, -38.8, -35.3], "r²SCAN-D4": [-52.8, -44.8, -39.6, -35.9], "CCSD(T)": [-55.5, -46.9, -41.3, -37.4], "range": [3.9, 3.0, 2.5, 2.1]}, "ωB97M-V_log10_chance_per_collision": [-44.7, -36.5, -31.1, -27.3], "ωB97M-V_limited_at_300_°C_by": "a saddle", "ωB97M-V_tunnelling_factor_at_the_highest_saddle": [1.1, 1.0, 1.0, 1.0]}, "run_times": ["search over shapes, conformers and spins, with the learned potential OrbMol-v2, 4 runs (8 to 14 atoms): 12 to 29 s each on 4 vCPUs (AMD EPYC, Intel Xeon).", "ωB97X-D3(BJ) relaxations and vibrations, and single points in four functionals, in PySCF (14 atoms): 279 s on 8 vCPUs (Intel Xeon).", "ωB97X-D3(BJ) relaxations and vibrations, and single points in four functionals, in PySCF, 3 runs (8 to 11 atoms): 60 to 248 s each on 4 vCPUs (AMD EPYC).", "search for a reaction's path, with the learned potential OrbMol-v2, 2 runs (22 atoms): 488 to 683 s each on 16 vCPUs (AMD EPYC).", "ωB97X-D3(BJ) saddle search and vibrations, and single points in four functionals, in PySCF (22 atoms): 1,336 s on 8 vCPUs (AMD EPYC).", "CCSD(T) in a triple-zeta basis, and MP2 in that and a quadruple-zeta one, in PySCF (22 atoms): 2,618 s on 32 vCPUs (AMD EPYC).", "CCSD(T) in a triple-zeta basis, and MP2 in that and a quadruple-zeta one, in PySCF (14 atoms): 504 s on 16 vCPUs (AMD EPYC).", "CCSD(T) in a triple-zeta basis, and MP2 in that and a quadruple-zeta one, in PySCF (8 atoms): 59 s on 4 vCPUs (AMD EPYC).", "CCSD(T) in a triple-zeta basis, and MP2 in that and a quadruple-zeta one, in PySCF, 2 runs (11 atoms): 127 to 328 s each on 8 vCPUs (AMD EPYC)."]}